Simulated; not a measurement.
{"material": "P-4m2 CdZnTe₂(001) [zincblende (100)] on I4/mcm Ba₃TiS₅(001)", "family": "junctions of semiconductors and insulators", "design": {"substrate": "Ba3TiS5", "film": "CdZnTe2", "fit": 1}, "method": "One abrupt interface between two stoichiometric slabs in vacuum, at 0 K, with the film strained to the substrate. Indices are on the axes of each space group's standard setting. Each crystal was relaxed beforehand in r²SCAN+rVV10 in VASP. The learned potential PET-MAD ranked its faces and endings, and with D3 chose the arrangement, and but for magnetic metals and some other magnets set the film's thinning and inner displacements and each slab's far face, which DFT holds as they are. r²SCAN+rVV10 in our DFT code (PAW, 480 eV, dipole correction) relaxed up to 6 Å on each side of the interface, and the same atoms of each slab alone, for up to three pairs of endings. The values are those of the pair with the highest work of separation less the cost of its two cuts, which is the potential's less what the bare slabs gain in DFT. Band edges are those of the unstrained bulk crystals in HSE06, plus any spin–orbit shift from r²SCAN in VASP, lined up by the atoms' potentials in each slab's middle, and followed to the interface along any field there.", "check_against_measurements": {"summary": "The valence offsets were compared with published measurements on 103 pairs, whatever face was measured, and the conduction offsets on 40, many of them derived from measured gaps. They were 0.91 and 0.93 eV off (root mean square). Half of the valence offsets were within 0.38 eV, but 19 missed by over 1 eV, and the worst by 3.9 eV. Sorted afterwards, those with a face that is said to be made neutral by a partly filled plane, or with a warning of a field, did no better than predicting no change, and those with a gap of over 6 eV were about 1.2 eV off. The work and the dipole are unchecked. About a fifth of the library was added after this comparison: most of its magnets, ordered alloys and semimetals, every crystal of over 24 atoms, and those with Pr, Nd or a noble gas.", "properties": {"valence offset": {"bar": "missed, with a mean error in a change of 0.92 eV, against a bar of 0.35 and 1.76 for predicting no change", "least_change_taken_as_resolved": "0.95 eV"}, "conduction offset": {"bar": "missed, with a mean error in a change of 0.70 eV, against a bar of 0.35 and 1.42 for predicting no change", "least_change_taken_as_resolved": "0.95 eV"}}}, "warnings": ["Under this face, CdZnTe₂'s ordered cell has planes with unlike shares of Cd and Zn, where a random alloy's are alike. So its bare levels and the values belong to this ordering and ending, and needn't be the alloy's.", "CdZnTe₂ is a small ordered cell, which stands for a crystal whose mixed atoms are usually disordered. Its gap and band edges may differ from a random one's by a few tenths of an eV.", "Nothing tests how far the two crystals would react in time, or whether this interface could be grown. Other faces, endings or oxygen contents can give very different values."], "caution": "Some of these results are doubtful; see the notes after them.", "substrate": {"formula": "Ba3TiS5", "space_group": "I4/mcm", "lattice_lengths_A": [8.427, 8.427, 13.868], "face": "(001)", "cells_in_the_ending": 1, "outer_planes_before_relaxing": "Ba₂S, S₄ at 2.1 Å (the cut goes through a plane of Ba₄S₂, and leaves it partly filled, with Ba₂S)", "on_the_relaxed_bare_face": "each element's outermost atom lies at a depth of 0.0 Å for S, 0.3 Å for Ba and 3.6 Å for Ti", "hse06_gap_eV": 2.2, "r2scan_rvv10_gap_without_spin_orbit_coupling_eV": 1.65, "spin_orbit_coupling_included": true, "bare_ionisation_energy_eV": 3.72, "bare_electron_affinity_eV": 1.52}, "film": {"formula": "CdZnTe2", "space_group": "P-4m2", "lattice_lengths_A": [4.431, 4.431, 6.381], "face": "(001)", "cells_in_the_ending": 2, "outer_planes_before_relaxing": "Zn, Te₂ at 1.5 Å", "on_the_relaxed_bare_face": "each element's outermost atom lies at a depth of 0.0 Å for Zn, 0.0 Å for Te and 1.9 Å for Cd", "note": "The lattice lengths are the unstrained crystal's, and the bare levels the strained film's.", "hse06_gap_eV": 1.53, "r2scan_rvv10_gap_without_spin_orbit_coupling_eV": 1.36, "spin_orbit_coupling_included": true, "bare_ionisation_energy_eV": 5.07, "bare_electron_affinity_eV": 3.54}, "fit": "4 cells of CdZnTe₂(001) on 1 of Ba₃TiS₅(001), with [100] along [100], in 71.0 Å² and 118 atoms; the film is strained by −4.9% and −4.9% in the plane and +5.7% along its normal", "values": {"valence_offset_eV": -0.33, "conduction_offset_eV": -1.0, "work_of_separation_J_per_m2": 0.83, "shortest_distance_across_A": 2.16, "interface_dipole_eV": 1.02, "alignment": "staggered (type II), with the lower conduction edge in CdZnTe₂ and the higher valence edge in Ba₃TiS₅"}, "standard_errors": {}, "definitions": {"valence_offset_eV": "The film's valence edge less the substrate's.", "conduction_offset_eV": "The film's conduction edge less the substrate's.", "work_of_separation_J_per_m2": "The energy to part the interface into two relaxed slabs, with the film still strained.", "shortest_distance_across_A": "The shortest distance between an atom of the substrate and one of the film.", "interface_dipole_eV": "How far joining raises the film's levels against the substrate's, from where a common vacuum level puts them."}, "search": ["the learned potential PET-MAD, with D3's dispersion, relaxed 32 placings, and has a work of separation of 0.85 J/m² for this one", "Ba₃TiS₅ ends, before relaxing and in one cell of its face, in Ba₂S, S₄ at 2.1 Å (the cut goes through a plane of Ba₄S₂, and leaves it partly filled, with Ba₂S)", "CdZnTe₂(001) is made neutral by a partly filled outer plane, and ends, before relaxing and in 2 cells of its face, in Zn, Te₂ at 1.5 Å", "CdZnTe₂'s indices are on its ordered cell's axes, and its (001) is the (100) face of its parent zincblende"], "other_endings": [], "bonding": "shortest distance across 2.16 Å (Zn–S, the film's atom first); contacts within 1.17 times their covalent radii and 0.7 Å of both atoms' shortest: Zn–S 1.4 per nm² at 2.16 Å, Te–Ba 8.4 per nm² at 3.48–3.89 Å, Zn–Ba 1.4 per nm² at 3.90 Å", "structure": {"cell_A": [[8.427, 0.0, 0.0], [0.0, 8.427, 0.0], [0.0, 0.0, 60.48]], "symbols": "Ba Ba S S S S S Ba Ba Ti Ti S S S S Ba Ba Ba Ba S S S S S S Ba Ba Ti Ti S S S S Ba Ba Ba Ba S S S S S S Ba Ba Ti Ti S S S S Ba Ba S Zn Te Te Cd Cd Te Te Zn Zn Te Te Cd Cd Te Te Zn Zn Te Te Cd Cd Te Te Zn Zn Te Te Cd Cd Te Te Zn Zn Te Te Cd Cd Te Te Zn Zn Te Te Cd Cd Te Te Zn Zn Te Te Cd Cd Te Te Zn Zn Te Te Cd Cd Te Te Zn", "substrate_atoms": 54, "positions_from_the_learned_potential_A": [[3.47, 6.87, 6.88], [1.35, 3.05, 7.0], [3.98, 4.1, 6.61], [1.26, 5.57, 8.79], [2.66, 0.92, 8.75], [7.3, 2.8, 8.93], [5.56, 7.11, 9.0], [4.33, 4.19, 10.2], [8.39, 0.0, 10.49], [4.16, 8.4, 10.18], [0.04, 4.24, 10.18], [2.99, 7.15, 11.62], [1.36, 3.02, 11.54], [5.36, 1.31, 11.54], [7.19, 5.41, 11.61], [7.07, 2.85, 13.68], [1.36, 5.57, 13.68], [5.57, 7.07, 13.68], [2.85, 1.36, 13.68], [0.0, 0.0, 13.68], [4.21, 4.21, 13.68], [5.47, 1.26, 15.78], [7.17, 5.47, 15.78], [2.96, 7.17, 15.78], [1.26, 2.96, 15.78], [0.0, 0.0, 17.14], [4.21, 4.21, 17.14], [0.0, 4.21, 17.14], [4.21, 0.0, 17.14], [7.17, 2.96, 18.5], [5.47, 7.17, 18.5], [1.26, 5.47, 18.5], [2.96, 1.26, 18.5], [2.85, 7.07, 20.61], [5.57, 1.36, 20.61], [1.36, 2.85, 20.61], [7.07, 5.57, 20.61], [4.21, 4.21, 20.61], [0.0, 0.0, 20.61], [1.33, 5.41, 22.74], [3.01, 1.28, 22.64], [7.21, 3.0, 22.66], [5.36, 7.12, 22.73], [4.3, 4.16, 23.91], [8.38, 0.03, 23.85], [4.17, 0.04, 24.12], [0.03, 4.18, 24.13], [2.66, 7.6, 25.56], [1.26, 2.86, 25.49], [5.58, 1.3, 25.28], [7.28, 5.62, 25.37], [1.26, 5.47, 27.27], [3.6, 1.41, 27.59], [4.06, 4.37, 27.06], [1.62, 5.44, 53.87], [7.62, 5.44, 53.85], [8.26, 1.23, 53.85], [3.72, 7.55, 51.98], [7.94, 7.55, 51.98], [5.83, 7.55, 50.14], [1.62, 7.53, 50.14], [1.62, 5.43, 48.6], [5.83, 5.43, 48.6], [7.94, 5.43, 47.06], [7.94, 1.22, 47.06], [3.72, 7.54, 45.23], [7.94, 7.54, 45.23], [5.83, 7.54, 43.4], [1.62, 7.54, 43.4], [1.62, 5.43, 41.86], [5.83, 5.43, 41.86], [7.94, 5.43, 40.31], [7.94, 1.22, 40.31], [3.72, 7.54, 38.49], [7.94, 7.54, 38.49], [5.83, 7.54, 36.66], [1.62, 7.54, 36.66], [1.62, 5.43, 35.11], [5.83, 5.43, 35.11], [7.92, 5.65, 33.62], [7.93, 1.23, 33.56], [3.54, 7.44, 31.62], [7.55, 7.59, 31.63], [5.56, 7.39, 29.67], [1.3, 7.86, 29.83], [5.42, 5.08, 28.59], [5.83, 1.23, 53.87], [3.41, 1.23, 53.85], [4.05, 5.44, 53.85], [7.93, 3.34, 51.98], [3.72, 3.34, 51.98], [1.61, 3.34, 50.14], [5.83, 3.32, 50.14], [5.83, 1.22, 48.6], [1.62, 1.22, 48.6], [3.72, 1.22, 47.06], [3.72, 5.43, 47.06], [7.94, 3.33, 45.23], [3.72, 3.33, 45.23], [1.62, 3.33, 43.4], [5.83, 3.33, 43.4], [5.83, 1.22, 41.86], [1.62, 1.22, 41.86], [3.72, 1.22, 40.31], [3.72, 5.43, 40.31], [7.94, 3.33, 38.49], [3.72, 3.33, 38.49], [1.62, 3.33, 36.66], [5.83, 3.33, 36.66], [5.83, 1.22, 35.11], [1.62, 1.22, 35.11], [3.73, 1.08, 33.56], [3.74, 5.37, 33.53], [8.16, 3.51, 31.99], [4.17, 3.16, 31.8], [1.93, 3.74, 30.18], [6.32, 2.89, 29.84], [0.34, 1.79, 29.74]], "relaxed_positions_A": [[3.47, 6.87, 6.88], [1.35, 3.05, 7.0], [3.98, 4.1, 6.61], [1.26, 5.57, 8.79], [2.66, 0.92, 8.75], [7.3, 2.8, 8.93], [5.56, 7.11, 9.0], [4.33, 4.19, 10.2], [8.39, 0.0, 10.49], [4.16, 8.4, 10.18], [0.04, 4.24, 10.18], [2.99, 7.15, 11.62], [1.36, 3.02, 11.54], [5.36, 1.31, 11.54], [7.19, 5.41, 11.61], [7.07, 2.85, 13.68], [1.36, 5.57, 13.68], [5.57, 7.07, 13.68], [2.85, 1.36, 13.68], [0.0, 0.0, 13.68], [4.21, 4.21, 13.68], [5.47, 1.26, 15.78], [7.17, 5.47, 15.78], [2.96, 7.17, 15.78], [1.26, 2.96, 15.78], [0.0, 0.0, 17.14], [4.21, 4.21, 17.14], [0.0, 4.21, 17.14], [4.21, 0.0, 17.14], [7.17, 2.96, 18.5], [5.47, 7.17, 18.5], [1.26, 5.47, 18.5], [2.96, 1.26, 18.5], [2.85, 7.07, 20.61], [5.57, 1.36, 20.61], [1.36, 2.85, 20.61], [7.07, 5.57, 20.61], [4.21, 4.21, 20.61], [0.0, 0.0, 20.61], [1.34, 5.41, 22.8], [3.0, 1.28, 22.66], [7.21, 3.0, 22.66], [5.36, 7.12, 22.74], [4.32, 4.14, 23.88], [8.38, 0.03, 23.83], [4.17, 0.03, 24.13], [0.02, 4.17, 24.15], [2.63, 7.64, 25.58], [1.23, 2.84, 25.54], [5.57, 1.3, 25.29], [7.25, 5.6, 25.38], [1.25, 5.5, 27.24], [3.53, 1.47, 27.55], [4.04, 4.4, 27.05], [1.64, 5.45, 53.87], [7.64, 5.46, 53.85], [8.28, 1.24, 53.85], [3.74, 7.56, 51.98], [7.95, 7.56, 51.98], [5.85, 7.56, 50.14], [1.63, 7.54, 50.14], [1.63, 5.44, 48.6], [5.85, 5.44, 48.6], [7.95, 5.44, 47.06], [7.95, 1.23, 47.06], [3.74, 7.55, 45.23], [7.95, 7.55, 45.23], [5.85, 7.55, 43.41], [1.63, 7.55, 43.41], [1.63, 5.44, 41.86], [5.85, 5.44, 41.86], [7.95, 5.44, 40.31], [7.95, 1.23, 40.31], [3.74, 7.55, 38.49], [7.95, 7.55, 38.49], [5.85, 7.55, 36.66], [1.63, 7.55, 36.66], [1.63, 5.44, 35.12], [5.85, 5.44, 35.12], [7.94, 5.66, 33.62], [7.94, 1.22, 33.56], [3.56, 7.46, 31.61], [7.54, 7.59, 31.62], [5.58, 7.44, 29.66], [1.31, 7.86, 29.86], [5.41, 5.13, 28.55], [5.85, 1.24, 53.87], [3.42, 1.24, 53.85], [4.07, 5.45, 53.85], [7.95, 3.35, 51.98], [3.74, 3.35, 51.98], [1.63, 3.35, 50.14], [5.85, 3.33, 50.14], [5.85, 1.23, 48.6], [1.63, 1.23, 48.6], [3.74, 1.23, 47.06], [3.74, 5.44, 47.06], [7.95, 3.34, 45.23], [3.74, 3.34, 45.23], [1.63, 3.34, 43.41], [5.85, 3.34, 43.41], [5.85, 1.23, 41.86], [1.63, 1.23, 41.86], [3.74, 1.23, 40.31], [3.74, 5.44, 40.31], [7.95, 3.34, 38.49], [3.74, 3.34, 38.49], [1.63, 3.34, 36.66], [5.85, 3.34, 36.66], [5.85, 1.23, 35.12], [1.63, 1.23, 35.12], [3.75, 1.09, 33.55], [3.76, 5.37, 33.52], [8.15, 3.51, 32.0], [4.17, 3.16, 31.77], [1.91, 3.79, 30.19], [6.32, 2.93, 29.84], [0.36, 1.8, 29.78]], "largest_force_eV_per_A": 0.024}, "notes_on_the_results": {"known_limit": "Our DFT code often warns that a k-mesh, which is shifted off Γ, lacks the crystal's symmetry. For 107 bulk crystals with that warning, the HSE06 gaps were within 0.1 eV of VASP's. Its effect on the slabs is untested. ", "warnings": ["Ba₃TiS₅'s bare levels, and so the dipole, are those of its partly filled plane, and may be far from a real surface's. So may the line-up, where the crystals hardly bond.", "CdZnTe₂'s bare levels, and so the dipole, are those of its partly filled plane, and may be far from a real surface's. So may the line-up, where the crystals hardly bond.", "The joined cell has rearranged, moving an atom of Zn in CdZnTe₂ by 2.0 Å, and another search could end elsewhere.", "Alone, the slab of CdZnTe₂ has rearranged, moving an atom of Zn by 1.5 Å. Its bare levels are that slab's, and the work is measured against it."]}, "run_times": ["structure search with the learned potential PET-MAD and D3 (118 atoms): 292 s on 16 vCPUs (AMD EPYC).", "r²SCAN+rVV10 potentials and edges of a bulk crystal in our DFT code, 2 runs (4 to 18 atoms): 5 to 9 s each on 16 vCPUs (AMD EPYC).", "HSE06 band edges of a bulk crystal in our DFT code, 2 runs (4 to 18 atoms): 8 to 25 s each on 16 vCPUs (AMD EPYC, Intel Xeon).", "r²SCAN+rVV10 relaxation of a slab in our DFT code, 3 runs (54 to 118 atoms): 39 to 434 s each on 16 vCPUs (AMD EPYC).", "r²SCAN+rVV10 single point of a slab in our DFT code, 3 runs (54 to 118 atoms): 52 to 572 s each on 16 vCPUs (AMD EPYC, Intel Xeon)."]}